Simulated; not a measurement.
{"title": "Ordered monolayers of R–PO(OH)₂ (R = 1H,1H,2H,2H-perfluorohexyl) on bare Ru(0001)", "method": "Plane-wave PAW DFT in VASP 6.6.1, at 0 K with no vibrations. rev-vdW-DF2 relaxed the structures, and r²SCAN+rVV10, optB88-vdW and BEEF-vdW are single points on those. The three vdW-DFs use VASP's recommended PAW datasets at 500 eV, and r²SCAN+rVV10 harder ones at 600 eV. The single points have real-space projectors, a dipole correction and on a metal a finer mesh of k-points than the relaxations. Smearing is Gaussian, of 0.15 eV on a metal and otherwise 0.03, and energies are extrapolated to none. At each density, rigid molecules with extended chains were packed from random starts, the learned potential PET-MAD-S with D3 relaxed and varied the best of those, and DFT relaxed the lowest few. The free molecule is the lowest of up to four conformers, with its chain extended. A second search on the potential began from the lowest arrangements of the heads and their protons that it had found with ethyl tails.", "known_errors": "This kind of calculation missed our marks against measured monolayers, each of which was compared at its measured density, or else at the one with the lowest energy per molecule. For 33 layers the change of work function was off by 0.5 to 0.6 eV (69 to 87%, by the functional), mostly too negative, which is about as poor as guessing one value. Only 8 of those were measured from a clean face, and there rev-vdW-DF2 was off by 0.4 eV (56%). The tilts of 22 were off by 23° (109%), mostly too large. The thicknesses of 13 were off by 18%, and the densities of 18 by 19%, both mostly too small. The energies are unchecked. A second, harder search of 55 random layers found a packing over 0.1 eV lower for 3 of them, by up to 0.3 eV (16%). It moved their changes of work function, which depend strongly on the packing, by about 0.14 eV (12%) on average, and by up to 1.6 eV. Finer k-points moved 16 layers' energies by at most 0.02 eV (0.3% on average). The layer is a perfect crystal with at most three molecules in its cell, on a flat face. So small a cell can space the heads unevenly, which overstates a layer's crowding. A real layer has disordered chains, domains and pinholes, and may rebuild the face, as thiolates do on Cu, Ag and Au by binding adatoms. The search started from the stated form of the head, with acidic protons free to move, so another form may be lower. No barrier to forming the layer, or to its falling apart, was calculated. The energies leave out the entropy that a gas loses on binding, and any solvent, so they don't by themselves say which density forms. ", "face": {"name": "bare Ru(0001)", "made": "The slab was cut from the bulk crystal, with 4 atomic layers. The lowest 2 are held at the bulk's places. It keeps the lattice constants of r²SCAN+rVV10, and was relaxed again in each layer's own cell."}, "molecule": {"formula": "C₆H₆F₉O₃P", "smiles": "OP(=O)(O)CCC(F)(F)C(F)(F)C(F)(F)C(F)(F)F", "R": "1H,1H,2H,2H-perfluorohexyl"}, "equation": "R–PO(OH)₂ → RPO₃H* + ½ H₂", "notation": "* marks what is on the face, and a negative energy is downhill from the clean face and the gas. A tilt is from the face's normal, and the thickness runs from the clean face's highest atom to each molecule's highest, both other than H, and is averaged over the cell's molecules. The change of work function is that of the vacuum level over the face, against that under the slab.", "layers": [{"molecules_per_nm²": 3.17, "area_per_molecule_Å²": 31.5, "molecules_in_the_cell": 2, "k_points": "5×6", "energy_per_area_in_rev-vdW-DF2_eV_per_nm²": -7.7, "work_function_of_the_clean_slab_eV": {"rev-vdW-DF2": 5.33, "r²SCAN+rVV10": 5.17, "optB88-vdW": 5.32, "BEEF-vdW": 5.23}, "tilt_of_each_tail_degrees": [49, 49], "thickness_Å": 9.7, "gauche_bonds_within_the_cell's_tails": 0, "each_molecule's_bonds_to_the_face_Å": ["O–Ru 2.15, O–Ru 2.18, O–Ru 2.48", "O–Ru 2.15, O–Ru 2.18, O–Ru 2.49"], "packings_relaxed_with_the_potential": 240, "DFT's_other_packings_above_it_eV_per_molecule": [0.02, 0.06, 0.14]}, {"molecules_per_nm²": 2.65, "area_per_molecule_Å²": 37.8, "molecules_in_the_cell": 1, "k_points": "6×8", "energy_per_area_in_rev-vdW-DF2_eV_per_nm²": -5.8, "work_function_of_the_clean_slab_eV": {"rev-vdW-DF2": 5.35, "r²SCAN+rVV10": 5.18, "optB88-vdW": 5.33, "BEEF-vdW": 5.24}, "tilt_of_each_tail_degrees": [61], "thickness_Å": 8.9, "gauche_bonds_within_the_cell's_tails": 0, "packings_relaxed_with_the_potential": 235, "DFT's_other_packings_above_it_eV_per_molecule": [0.02, 0.1]}, {"molecules_per_nm²": 2.27, "area_per_molecule_Å²": 44.1, "molecules_in_the_cell": 1, "k_points": "7×7", "energy_per_area_in_rev-vdW-DF2_eV_per_nm²": -4.5, "work_function_of_the_clean_slab_eV": {"rev-vdW-DF2": 5.38, "r²SCAN+rVV10": 5.16, "optB88-vdW": 5.32, "BEEF-vdW": 5.23}, "tilt_of_each_tail_degrees": [63], "thickness_Å": 8.8, "gauche_bonds_within_the_cell's_tails": 0, "packings_relaxed_with_the_potential": 216, "DFT's_other_packings_above_it_eV_per_molecule": [0.03, 0.06, 0.08]}], "between_the_densities": {"molecules_per_nm²_with_the_lowest_energy_per_molecule": {"rev-vdW-DF2": 3.17, "r²SCAN+rVV10": 3.17, "optB88-vdW": 3.17, "BEEF-vdW": 3.17}, "one_density_is_within_0.05_eV_of_the_lowest_in_every_method": true, "note": "An added molecule's energy is a small difference between two layers, which magnifies their errors several times."}, "structure_of_one_layer": {"molecules_per_nm²": 3.17, "cell_Å": [[-8.091, -4.671, 0.0], [1.348, -7.007, 0.0], [0.0, 0.0, 36.0]], "atoms_Å": ["Ru -5.39 -7.79 1.00 held", "Ru -4.05 -8.56 3.13 held", "Ru -5.39 -7.79 5.28", "Ru -4.02 -8.60 7.36", "Ru -6.74 -5.45 1.00 held", "Ru -5.39 -6.23 3.13 held", "Ru -6.74 -5.45 5.27", "Ru -5.41 -6.19 7.36", "Ru -4.05 -5.45 1.00 held", "Ru -2.70 -6.23 3.13 held", "Ru -4.04 -5.45 5.28", "Ru -2.69 -6.24 7.34", "Ru -5.39 -3.11 1.00 held", "Ru -4.05 -3.89 3.13 held", "Ru -4.04 -10.12 5.27", "Ru -4.07 -3.87 7.31", "Ru -1.35 -5.45 1.00 held", "Ru 0.00 -6.23 3.13 held", "Ru -1.35 -5.45 5.28", "Ru 0.02 -6.27 7.36", "Ru -2.70 -3.11 1.00 held", "Ru -1.35 -3.89 3.13 held", "Ru -2.69 -3.11 5.27", "Ru -1.36 -3.86 7.36", "Ru -2.70 -7.79 1.00 held", "Ru -2.70 -1.56 3.13 held", "Ru -2.70 -7.79 5.28", "Ru -1.34 -8.59 7.31", "Ru 0.00 -3.11 1.00 held", "Ru -6.74 -8.56 3.13 held", "Ru 0.00 -3.12 5.28", "Ru -6.73 -8.57 7.34", "Ru -1.35 -0.78 1.00 held", "Ru 0.00 -1.56 3.13 held", "Ru 0.00 -7.79 5.27", "Ru -0.02 -1.53 7.31", "Ru -6.74 -10.12 1.00 held", "Ru -6.74 -3.89 3.13 held", "Ru -6.74 -10.12 5.28", "Ru -5.39 -10.92 7.31", "O -6.59 -8.64 9.51", "P -5.56 -7.65 10.07", "O -5.59 -6.24 9.50", "O -4.11 -8.31 9.83", "C -5.87 -7.51 11.84", "C -7.07 -6.58 12.06", "C -7.50 -6.60 13.52", "F -7.96 -7.86 13.84", "F -6.43 -6.34 14.34", "C -8.64 -5.59 13.86", "F -8.31 -4.35 13.37", "F -9.76 -6.01 13.19", "C -8.97 -5.44 15.38", "F -9.31 -6.66 15.88", "F -7.86 -4.99 16.05", "C -10.12 -4.43 15.72", "F -10.46 -4.57 17.02", "F -9.70 -3.16 15.52", "F -11.21 -4.65 14.95", "H -3.39 -7.59 9.85", "H -6.05 -8.52 12.24", "H -4.97 -7.11 12.35", "H -6.81 -5.55 11.77", "H -7.94 -6.88 11.45", "O -2.55 -6.31 9.52", "P -1.52 -5.31 10.08", "O -1.54 -3.90 9.50", "O -0.07 -5.98 9.83", "C -1.82 -5.17 11.85", "C -3.03 -4.24 12.06", "C -3.45 -4.26 13.52", "F -3.91 -5.53 13.85", "F -2.39 -4.01 14.34", "C -4.59 -3.26 13.86", "F -4.27 -2.02 13.37", "F -5.72 -3.68 13.19", "C -4.92 -3.10 15.39", "F -5.26 -4.32 15.88", "F -3.82 -2.65 16.05", "C -6.07 -2.09 15.73", "F -6.42 -2.24 17.02", "F -5.66 -0.82 15.53", "F -7.16 -2.31 14.96", "H 0.66 -5.25 9.85", "H -2.01 -6.18 12.25", "H -0.93 -4.77 12.35", "H -2.78 -3.21 11.77", "H -3.90 -4.55 11.45"]}, "run_times": ["rev-vdW-DF2 relaxation of a molecule in VASP, with the learned potential PET-MAD-S choosing the steps, 4 runs (25 atoms): 534 to 1,368 s each on 32 vCPUs (AMD EPYC, Intel Xeon).", "single points of a molecule in VASP, in rev-vdW-DF2, optB88-vdW, BEEF-vdW (25 atoms): 725 s on 32 vCPUs (AMD EPYC).", "single points of a molecule in VASP, in r²SCAN+rVV10 (25 atoms): 370 s on 32 vCPUs (AMD EPYC).", "rev-vdW-DF2 relaxation of a molecule in VASP, with the learned potential PET-MAD-S choosing the steps (2 atoms): 160 s on 8 vCPUs (AMD EPYC).", "single points of a molecule in VASP, in rev-vdW-DF2, optB88-vdW, BEEF-vdW (2 atoms): 206 s on 8 vCPUs (AMD EPYC).", "single points of a molecule in VASP, in r²SCAN+rVV10 (2 atoms): 183 s on 8 vCPUs (AMD EPYC).", "search over packings with the learned potential PET-MAD-S and D3, 6 runs (64 to 88 atoms): 329 to 584 s each on 32 vCPUs (AMD EPYC, Intel Xeon).", "rev-vdW-DF2 relaxation in VASP, with the learned potential PET-MAD-S choosing the steps, 8 runs (52 to 88 atoms): 2,059 to 5,065 s each on 32 vCPUs (AMD EPYC, Intel Xeon).", "rev-vdW-DF2 relaxation in VASP, with the learned potential PET-MAD-S choosing the steps, 10 runs (24 to 48 atoms): 965 to 2,713 s each on 16 vCPUs (AMD EPYC).", "single points in VASP, in rev-vdW-DF2, optB88-vdW, BEEF-vdW, 3 runs (52 to 88 atoms): 6,806 to 9,562 s each on 32 vCPUs (AMD EPYC, Intel Xeon).", "single points in VASP, in rev-vdW-DF2, optB88-vdW, BEEF-vdW, 5 runs (24 to 48 atoms): 3,580 to 9,970 s each on 16 vCPUs (AMD EPYC).", "single points in VASP, in r²SCAN+rVV10, 6 runs (24 to 88 atoms): 2,883 to 15,245 s each on 32 vCPUs (AMD EPYC, Intel Xeon).", "single points in VASP, in rev-vdW-DF2, with spin, 2 runs (52 to 88 atoms): 2,185 to 2,713 s each on 32 vCPUs (Intel Xeon).", "search over packings with the learned potential PET-MAD-S and D3, 12 runs (36 to 52 atoms): 134 to 635 s each on 16 vCPUs (AMD EPYC, Intel Xeon).", "single points in VASP, in rev-vdW-DF2, with spin (48 atoms): 1,085 s on 16 vCPUs (AMD EPYC)."]}